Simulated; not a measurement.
{"material": "I4/mcm Ta₂Si(101) on Pnma InSbS₃(001)", "family": "metals on semiconductors and insulators", "design": {"substrate": "InSbS3", "film": "Ta2Si", "fit": 1}, "method": "One abrupt interface between two stoichiometric slabs in vacuum, at 0 K, with the film strained to the substrate. Indices are on the axes of each space group's standard setting. Each crystal was relaxed beforehand in r²SCAN+rVV10 in VASP. The learned potential PET-MAD ranked its faces and endings, and with D3 chose the arrangement, and but for magnetic metals and some other magnets set the film's thinning and inner displacements and each slab's far face, which DFT holds as they are. r²SCAN+rVV10 in our DFT code (PAW, 480 eV, dipole correction) relaxed up to 6 Å on each side of the interface, and the same atoms of each slab alone, for up to three pairs of endings. The values are those of the pair with the highest work of separation less the cost of its two cuts, which is the potential's less what the bare slabs gain in DFT. Band edges are those of the unstrained bulk crystals in HSE06, plus any spin–orbit shift from r²SCAN in VASP, lined up by the atoms' potentials in each slab's middle, and followed to the interface along any field there.", "check_against_measurements": {"summary": "The barriers were compared with published measurements on 249 pairs, whatever face was measured and with a pair's two barriers related by its measured gap, and were 0.45 eV off for electrons and 0.53 for holes (root mean square), with the largest misses on wide gaps. Their differences between two substrates under one metal beat predicting none, though for electrons only narrowly without the gaps of over 5 eV, but those between two metals on one substrate didn't: they were 0.44 eV off against 0.38, though 70% of those measured at 0.2 eV or more had the right sign. The works were compared with those of 62 pairs, mostly from liquid drops on ceramics or glass and then raised by 28% (the median by which the solid metals' calculated surface energies exceed their liquids' measured surface tensions), and were 0.76 J/m² too high on average, most of all on nitrides, SiC and diamond, and their differences were worse than predicting none (1.04 against 0.54 J/m²). The dipole is unchecked. Where two metals' barriers were calculated to differ by 0.65 eV or more, the measured difference was typically a third of that, so a ranking of metals is the calculation's, and may not hold in real contacts. The 25 electron barriers that were calculated at 0.6 eV or less, with 1.5 eV or more for holes, were 0.5 eV too low on average. About a fifth of the library was added after this comparison: most of its magnets, ordered alloys and semimetals, every crystal of over 24 atoms, and those with Pr, Nd or a noble gas. Eleven electron barriers with those metals, seven of them Cr's, were then 0.77 eV off, or 0.43 without Cr on BN, which was 2.2 eV too low. Three more were stopped unfinished.", "properties": {"electron barrier": {"bar": "missed, with an error in a change of substrate of 0.63 eV, against a bar of 0.40 and 1.31 for predicting no change", "least_change_taken_as_resolved": "0.65 eV"}, "hole barrier": {"bar": "missed, with an error in a change of substrate of 0.80 eV, against a bar of 0.40 and 1.71 for predicting no change", "least_change_taken_as_resolved": "0.8 eV"}}, "failed": {"a barrier's change between two metals on one substrate": "an error of 0.44 eV, against a bar of 0.40 and 0.38 for predicting no change", "work of separation": "an error in a change of 1.04 J/m², against a bar of 0.45 and 0.54 for predicting no change"}}, "known_limit": "Against measurements of liquid metals on crystals with a gap, this method's works of separation did worse than predicting no change. They are those of ideal, clean faces, and can be many times the measured ones, above all on diamond, SiC and nitrides.", "warnings": ["Nothing tests how far the two crystals would react in time, or whether this interface could be grown. Other faces, endings or oxygen contents can give very different values."], "caution": "Some of these results are doubtful; see the notes after them.", "substrate": {"formula": "InSbS3", "space_group": "Pnma", "lattice_lengths_A": [9.315, 3.827, 13.332], "face": "(001)", "cells_in_the_ending": 1, "outer_planes_before_relaxing": "S, Sb at 0.8 Å, S at 1.2 Å, In at 2.2 Å", "on_the_relaxed_bare_face": "each element's outermost atom lies at a depth of 0.0 Å for S, 0.9 Å for Sb and 2.0 Å for In", "hse06_gap_eV": 2.15, "r2scan_rvv10_gap_without_spin_orbit_coupling_eV": 1.7, "spin_orbit_coupling_included": true, "bare_ionisation_energy_eV": 6.54, "bare_electron_affinity_eV": 4.39}, "film": {"formula": "Ta2Si", "space_group": "I4/mcm", "lattice_lengths_A": [6.152, 6.152, 5.042], "face": "(101)", "cells_in_the_ending": 1, "outer_planes_before_relaxing": "Ta, Si at 0.3 Å, Ta at 0.7 Å, Ta at 1.9 Å", "on_the_relaxed_bare_face": "each element's outermost atom lies at a depth of 0.0 Å for Si and 0.1 Å for Ta", "note": "The lattice lengths are the unstrained crystal's, and the bare levels the strained film's.", "bare_work_function_eV": 4.02}, "fit": "3 cells of Ta₂Si(101) on 2 of InSbS₃(001), with [10-1] along [010], in 71.3 Å² and 114 atoms; the film is strained by +0.9% and −3.8% in the plane and +1.0% along its normal", "values": {"electron_barrier_eV": 0.25, "hole_barrier_eV": 1.9, "work_of_separation_J_per_m2": 2.22, "shortest_distance_across_A": 2.4, "interface_dipole_eV": -0.62}, "standard_errors": {}, "definitions": {"electron_barrier_eV": "The substrate's conduction edge less the Fermi level.", "hole_barrier_eV": "The Fermi level less the substrate's valence edge.", "work_of_separation_J_per_m2": "The energy to part the interface into two relaxed slabs, with the film still strained.", "shortest_distance_across_A": "The shortest distance between an atom of the substrate and one of the film.", "interface_dipole_eV": "How far joining raises the film's levels against the substrate's, from where a common vacuum level puts them."}, "search": ["the learned potential PET-MAD, with D3's dispersion, relaxed 32 placings, and has a work of separation of 2.47 J/m² for this one", "InSbS₃ ends, before relaxing and in one cell of its face, in S, Sb at 0.8 Å, S at 1.2 Å, In at 2.2 Å", "Ta₂Si ends, before relaxing and in one cell of its face, in Ta, Si at 0.3 Å, Ta at 0.7 Å, Ta at 1.9 Å"], "other_endings": [], "bonding": "shortest distance across 2.40 Å (Ta–S, the film's atom first); contacts within 1.17 times their covalent radii and 0.7 Å of both atoms' shortest: Ta–S 12.6 per nm² at 2.40–2.70 Å, Si–S 1.4 per nm² at 2.44 Å, Si–Sb 2.8 per nm² at 2.54–2.63 Å, Ta–Sb 8.4 per nm² at 2.77–3.19 Å", "structure": {"cell_A": [[-7.654, 0.0, 0.0], [-3.827, -9.315, 0.0], [0.0, 0.0, 44.8]], "symbols": "S Sb S In S S In S Sb S S Sb S In S S In S Sb S S Sb S In S S In S Sb S S Sb S In S S In S Sb S S Sb S In S S In S Sb S S Sb S In S S In S Sb S Ta Si Ta Ta Si Ta Ta Si Ta Ta Si Ta Ta Si Ta Ta Si Ta Ta Si Ta Ta Si Ta Ta Si Ta Ta Si Ta Ta Si Ta Ta Si Ta Ta Si Ta Ta Si Ta Ta Si Ta Ta Si Ta Ta Si Ta Ta Si Ta", "substrate_atoms": 60, "positions_from_the_learned_potential_A": [[-4.78, -1.67, 7.05], [-6.69, -0.2, 7.98], [-6.7, -4.79, 8.17], [-4.78, -3.35, 9.06], [-4.78, -7.86, 9.62], [-6.69, -1.54, 10.04], [-6.69, -6.02, 10.4], [-4.78, -4.6, 11.33], [-4.78, -9.09, 11.8], [-6.7, -7.54, 12.54], [-6.7, -2.89, 13.7], [-4.78, -4.42, 14.48], [-4.78, -9.28, 14.9], [-6.7, -1.4, 15.85], [-6.7, -6.14, 16.23], [-4.78, -3.18, 16.68], [-4.78, -7.91, 17.05], [-6.7, -0.03, 18.01], [-6.7, -4.9, 18.42], [-4.78, -6.43, 19.21], [-4.78, -1.77, 20.36], [-6.65, -0.25, 21.13], [-6.73, -4.65, 21.86], [-4.78, -3.18, 22.7], [-4.85, -7.93, 22.68], [-6.71, -1.48, 23.35], [-6.62, -6.43, 23.57], [-4.52, -4.77, 24.82], [-1.57, -0.16, 25.44], [-7.41, -6.34, 26.05], [-0.96, -1.67, 7.05], [-2.86, -0.2, 7.98], [-2.87, -4.79, 8.17], [-8.61, -3.35, 9.06], [-8.61, -7.86, 9.62], [-2.87, -1.54, 10.04], [-2.87, -6.02, 10.4], [-8.61, -4.6, 11.33], [-8.61, -9.09, 11.8], [-10.52, -7.54, 12.54], [-2.87, -2.89, 13.7], [-8.61, -4.42, 14.48], [-8.61, -9.28, 14.9], [-2.87, -1.4, 15.85], [-2.87, -6.14, 16.23], [-8.61, -3.18, 16.68], [-8.61, -7.91, 17.05], [-2.87, -0.03, 18.01], [-2.87, -4.9, 18.42], [-8.61, -6.43, 19.21], [-0.96, -1.77, 20.36], [-2.88, -0.22, 21.05], [-2.82, -4.62, 21.72], [-8.62, -3.07, 22.52], [-8.64, -7.88, 23.09], [-2.89, -1.52, 23.38], [-2.98, -6.44, 23.45], [-1.84, -3.6, 26.64], [-5.32, -0.91, 26.28], [-3.61, -7.4, 25.92], [-6.52, -7.31, 37.66], [-8.93, -6.31, 37.75], [-3.63, -7.27, 37.1], [-5.11, -5.26, 35.94], [-7.49, -6.24, 35.55], [-9.8, -5.24, 35.24], [-3.58, -7.25, 33.99], [-5.94, -6.27, 33.63], [-4.46, -4.15, 33.26], [-9.72, -5.26, 32.0], [-4.4, -6.23, 31.68], [-6.76, -5.26, 31.31], [-4.39, -4.15, 30.02], [-2.91, -6.25, 29.67], [-5.26, -7.22, 29.44], [-6.65, -5.27, 28.15], [-9.03, -6.25, 27.74], [-3.74, -5.3, 27.23], [-2.69, -4.2, 37.66], [-5.11, -3.2, 37.75], [-7.45, -4.17, 37.1], [-1.28, -2.16, 35.94], [-3.66, -3.13, 35.55], [-5.97, -2.13, 35.24], [-7.41, -4.15, 33.99], [-2.11, -3.16, 33.63], [-0.63, -1.05, 33.26], [-5.91, -2.16, 32.02], [-8.26, -3.17, 31.65], [-2.95, -2.16, 31.31], [-0.56, -1.08, 30.12], [-6.73, -3.16, 29.69], [-9.08, -4.15, 29.29], [-2.95, -2.01, 28.12], [-5.26, -3.18, 27.7], [-7.67, -2.1, 27.43], [-6.52, -1.1, 37.66], [-1.28, -0.1, 37.75], [-3.63, -1.06, 37.1], [-8.94, -8.37, 35.94], [-7.49, -0.03, 35.55], [-5.97, -8.34, 35.24], [-3.58, -1.04, 33.99], [-5.94, -0.06, 33.63], [-8.29, -7.26, 33.26], [-5.9, -8.35, 32.05], [-4.43, -0.04, 31.68], [-10.6, -8.36, 31.32], [-8.23, -7.25, 30.07], [-2.92, -0.04, 29.78], [-5.28, -1.05, 29.41], [-10.49, -8.31, 28.07], [-5.18, -9.28, 27.97], [-7.47, -8.36, 27.48]], "relaxed_positions_A": [[-4.78, -1.67, 7.05], [-6.69, -0.2, 7.98], [-6.7, -4.79, 8.17], [-4.78, -3.35, 9.06], [-4.78, -7.86, 9.62], [-6.69, -1.54, 10.04], [-6.69, -6.02, 10.4], [-4.78, -4.6, 11.33], [-4.78, -9.09, 11.8], [-6.7, -7.54, 12.54], [-6.7, -2.89, 13.7], [-4.78, -4.42, 14.48], [-4.78, -9.28, 14.9], [-6.7, -1.4, 15.85], [-6.7, -6.14, 16.23], [-4.78, -3.18, 16.68], [-4.78, -7.91, 17.05], [-6.7, -0.03, 18.01], [-6.7, -4.9, 18.42], [-4.78, -6.43, 19.21], [-4.78, -1.77, 20.36], [-6.64, -0.28, 21.22], [-6.72, -4.7, 21.82], [-4.77, -3.23, 22.67], [-4.85, -7.98, 22.74], [-6.71, -1.56, 23.38], [-6.63, -6.46, 23.57], [-4.44, -4.76, 24.81], [-1.53, -0.13, 25.49], [-7.39, -6.29, 26.02], [-0.96, -1.67, 7.05], [-2.86, -0.2, 7.98], [-2.87, -4.79, 8.17], [-8.61, -3.35, 9.06], [-8.61, -7.86, 9.62], [-2.87, -1.54, 10.04], [-2.87, -6.02, 10.4], [-8.61, -4.6, 11.33], [-8.61, -9.09, 11.8], [-10.52, -7.54, 12.54], [-2.87, -2.89, 13.7], [-8.61, -4.42, 14.48], [-8.61, -9.28, 14.9], [-2.87, -1.4, 15.85], [-2.87, -6.14, 16.23], [-8.61, -3.18, 16.68], [-8.61, -7.91, 17.05], [-2.87, -0.03, 18.01], [-2.87, -4.9, 18.42], [-8.61, -6.43, 19.21], [-0.96, -1.77, 20.36], [-2.88, -0.25, 21.13], [-2.82, -4.68, 21.7], [-8.62, -3.13, 22.47], [-8.65, -7.91, 23.09], [-2.89, -1.56, 23.35], [-2.98, -6.47, 23.51], [-1.8, -3.62, 26.75], [-5.25, -0.89, 26.38], [-3.58, -7.42, 25.96], [-6.57, -7.3, 37.74], [-8.98, -6.3, 37.84], [-3.68, -7.26, 37.18], [-5.16, -5.25, 36.02], [-7.54, -6.23, 35.64], [-9.85, -5.22, 35.33], [-3.63, -7.24, 34.07], [-5.99, -6.26, 33.71], [-4.51, -4.14, 33.35], [-9.78, -5.22, 32.06], [-4.44, -6.21, 31.74], [-6.78, -5.22, 31.4], [-4.39, -4.16, 30.07], [-2.91, -6.25, 29.74], [-5.26, -7.19, 29.49], [-6.66, -5.24, 28.13], [-9.03, -6.25, 27.83], [-3.75, -5.32, 27.28], [-2.74, -4.19, 37.74], [-5.15, -3.19, 37.84], [-7.5, -4.16, 37.18], [-1.33, -2.15, 36.02], [-3.71, -3.12, 35.64], [-6.02, -2.12, 35.33], [-7.46, -4.14, 34.07], [-2.16, -3.15, 33.71], [-0.68, -1.04, 33.35], [-5.97, -2.12, 32.07], [-8.29, -3.14, 31.72], [-2.97, -2.12, 31.4], [-0.56, -1.09, 30.16], [-6.71, -3.17, 29.74], [-9.06, -4.15, 29.37], [-2.95, -2.03, 28.14], [-5.24, -3.16, 27.72], [-7.63, -2.06, 27.51], [-6.57, -1.09, 37.74], [-1.33, -0.09, 37.84], [-3.68, -1.05, 37.18], [-8.99, -8.36, 36.02], [-7.54, -0.02, 35.64], [-6.02, -8.33, 35.33], [-3.63, -1.03, 34.07], [-5.99, -0.05, 33.71], [-8.33, -7.25, 33.35], [-5.96, -8.31, 32.1], [-4.46, -0.02, 31.76], [-10.62, -8.31, 31.41], [-8.23, -7.26, 30.14], [-2.92, -0.03, 29.83], [-5.27, -1.04, 29.48], [-10.47, -8.29, 28.13], [-5.17, -9.28, 28.01], [-7.44, -8.28, 27.52]], "largest_force_eV_per_A": 0.062}, "notes_on_the_results": {"warnings": ["The joined cell has rearranged, moving an atom of S in InSbS₃ by 2.5 Å, and another search could end elsewhere.", "The crystals have begun to react or mix, and the values include that. These atoms have lost at least half of their shortest bonds to their own crystal, and are bonded to the other: 1 S of InSbS₃ (from Sb to Si), 1 S of InSbS₃ (from In to Ta) and 1 Sb of InSbS₃ (from S to Si)."]}, "run_times": ["structure search with the learned potential PET-MAD and D3 (114 atoms): 321 s on 16 vCPUs (AMD EPYC).", "r²SCAN+rVV10 potentials and edges of a bulk crystal in our DFT code (20 atoms): 7 s on 16 vCPUs (Intel Xeon).", "HSE06 band edges of a bulk crystal in our DFT code (20 atoms): 15 s on 16 vCPUs (AMD EPYC).", "r²SCAN+rVV10 relaxation of a slab in our DFT code, 3 runs (54 to 114 atoms): 42 to 525 s each on 16 vCPUs (AMD EPYC, Intel Xeon).", "r²SCAN+rVV10 single point of a slab in our DFT code, 3 runs (54 to 114 atoms): 71 to 363 s each on 16 vCPUs (Intel Xeon)."]}